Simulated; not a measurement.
{"property": "energy of slip along a plane", "host": "AlSb", "host_structure": "zinc-blende", "slip": "slip by 1/6[1 1 -2] on (1 1 1), in the glide set", "condition": "−3% of normal strain", "series": ["The slip by 1/6[1 1 -2] on (1 1 1), in the glide set in zinc-blende AlSb, by normal strain"], "definition": "It's the generalised stacking-fault energy: the excess over the perfect crystal, for each unit of area, as the crystal above a plane slips on that below. Its highest value is the unstable fault energy, and isn't a dislocation's Peierls barrier. On the straight path the atoms and the cell relax only along the normal. No atom relaxes along the vector, and the plane keeps its smallest cell, so a lower route may exist. The strain lies along the normal, with the plane's lattice held. Every functional's energy is at r²SCAN's constant normal stress, and counts the work done against that, which is most of the strain's effect, so their agreement on it says little.", "method": "r²SCAN, with plane waves and PAW, in a leaning periodic cell of 12 atoms with no vacuum, and one slip plane in its 21 Å. The learned potential PET-MAD mapped 99 shifts, up to 0.9 Å to either side of the straight path, in the unstrained neutral crystal. It found no route over 4% lower, and r²SCAN's top fell by under 2% when it was shaken and freed sideways. The plane waves faded out smoothly about a cutoff of 300 eV, with Gaussian smearing of 0.05 eV, and energies are taken to zero width. It was relaxed on 6×6×1 k-points, and its energy is on 11×11×1. The DFT code's search for lower electronic states ran on each final structure, and included magnetic ones. HSE06, PBEsol and LDA repeated the highest points and the end as single points on r²SCAN's structures, at 300, 300 and 300 eV. The structures were scaled by 0.997 for PBEsol and 0.989 for LDA, which brings the pure host to that functional's own volume. HSE06 took the coarser mesh, and its energies add r²SCAN's change from that to the finer one. There is no spin–orbit coupling, and no vibration or temperature. Neighbours are listed out to 3.26 Å, or to 1.22 times the nearest one's distance if that is more.", "known_errors": "The energy of slip hasn't been checked against measurements. Cells half as long again moved six curves' tops by 0.3% on average. A search on a wider grid, with about four times the points, found no lower unbroken path for any of 20 curves drawn at random. The effect of strain or of carriers hasn't been checked against measurements.", "geometry_r2SCAN": {"vector_in_the_printed_cells_ang": [2.184, 1.261, 0.0], "its_length_ang": 2.522, "gap_between_the_atomic_planes_ang": 0.83}, "straight_path": {"highest_energy_mJ_per_m2": {"r2SCAN": 1232, "HSE06": 1245, "PBEsol": 1203, "LDA": 1234}, "agreement": "The methods agree on the sign. They span 42, or 3% of their mean size.", "its_share_of_the_vector": 0.5, "steepest_slope_r2SCAN_GPa": 16.08, "curve_r2SCAN": {"share_of_the_vector": [0.1, 0.2, 0.3, 0.4, 0.5, 0.6, 0.7, 0.8, 0.9, 1.0], "energy_mJ_per_m2": [197, 586, 938, 1158, 1232, 1164, 952, 611, 234, 43.4], "restoring_stress_GPa": [13.57, 15.78, 11.59, 5.8, 0.11, -5.54, -11.2, -15.27, -13.16, 0.0], "expansion_along_the_normal_ang": [0.04, 0.13, 0.22, 0.27, 0.3, 0.28, 0.23, 0.16, 0.08, 0.05], "gap_on_the_mesh_eV": [1.22, 0.61, 0.26, 0.13, 0.12, 0.14, 0.25, 0.54, 1.09, 1.37], "shortest_distance_across_the_plane_ang": ["Sb–Al 2.56", "Sb–Al 2.52", "Sb–Al 2.50", "Sb–Al 2.50", "Sb–Al 2.50", "Sb–Al 2.50", "Sb–Al 2.50", "Sb–Al 2.52", "Sb–Al 2.57", "Sb–Al 2.66"]}, "at_the_highest_point_r2SCAN": {"on_the_coarser_mesh_mJ_per_m2": 1231, "nearest_inequivalent_atoms": [{"element": "Sb", "height_ang": -4.03, "neighbours_ang": "1 Al at 2.626, 3 Al at 2.654", "bader_charge_e": -1.86}, {"element": "Al", "height_ang": -3.2, "neighbours_ang": "1 Sb at 2.594, 3 Sb at 2.654", "bader_charge_e": 1.89}, {"element": "Sb", "height_ang": -0.6, "neighbours_ang": "2 Al at 2.496, 1 Al at 2.594", "bader_charge_e": -1.86}, {"element": "Al", "height_ang": 0.6, "neighbours_ang": "2 Sb at 2.496, 1 Sb at 2.599", "bader_charge_e": 1.85}, {"element": "Sb", "height_ang": 3.2, "neighbours_ang": "1 Al at 2.599, 3 Al at 2.653", "bader_charge_e": -1.89}, {"element": "Al", "height_ang": 4.03, "neighbours_ang": "1 Sb at 2.625, 3 Sb at 2.653", "bader_charge_e": 1.88}], "cell_ang": [[4.368, 0.0, 0.0], [2.184, 3.783, 0.0], [1.092, 0.631, 21.054]], "atoms_ang": ["Al 2.184 1.261 0.341", "Sb 2.184 1.261 2.966", "Al 4.368 2.522 3.801", "Sb 4.368 2.522 6.426", "Al 6.553 3.783 7.254", "Sb 6.553 3.783 9.847", "Al 3.276 1.892 11.056", "Sb 3.276 1.892 13.655", "Al 5.461 3.153 14.477", "Sb 5.461 3.153 17.103", "Al 1.092 0.631 17.936", "Sb 1.092 0.631 20.561"]}}, "energy_at_the_straight_path's_end_mJ_per_m2": {"r2SCAN": 43.4, "HSE06": 39.2, "PBEsol": 33.5, "LDA": 35.0}, "perfect_crystal_r2SCAN": {"space_group": "F-43m (216)", "unstrained_cell_to_which_the_indices_refer": {"a_ang": 6.178, "b_ang": 6.178, "c_ang": 6.178, "alpha": 90.0, "beta": 90.0, "gamma": 90.0}, "bulk_modulus_at_fixed_shape_and_sites_GPa": 56, "unstrained_gap_eV": 1.5, "stress_xx_yy_zz_GPa_tension_positive": [-1.0, -1.0, -3.5], "atoms": [{"element": "Al", "neighbours_ang": "1 Sb at 2.630, 3 Sb at 2.655", "bader_charge_e": 1.87}, {"element": "Sb", "neighbours_ang": "1 Al at 2.630, 3 Al at 2.655", "bader_charge_e": -1.87}]}, "run_times": ["r²SCAN relaxation of the perfect crystal, in the DFT code (2 atoms): 8 s on 8 vCPUs (AMD EPYC).", "a search of paths of slip on the learned potential PET-MAD (8 atoms): 14 s on 16 vCPUs (AMD EPYC).", "r²SCAN single points of the perfect crystal, in the DFT code (12 atoms): 18 s on 8 vCPUs (Intel Xeon).", "r²SCAN relaxations and single points along a slip, in the DFT code, 2 runs (12 atoms): 23 to 244 s each on 16 vCPUs (AMD EPYC 9R45, Intel Xeon 6975P-C).", "HSE06 single points on r²SCAN's structures, in the DFT code (12 atoms): 114 s on 16 vCPUs (AMD EPYC 9755).", "PBEsol search for the perfect crystal's volume, in the DFT code (2 atoms): 4 s on 8 vCPUs (AMD EPYC).", "PBEsol single points on r²SCAN's structures, in the DFT code (12 atoms): 26 s on 16 vCPUs (AMD EPYC).", "LDA search for the perfect crystal's volume, in the DFT code (2 atoms): 4 s on 8 vCPUs (AMD EPYC).", "LDA single points on r²SCAN's structures, in the DFT code (12 atoms): 50 s on 16 vCPUs (Intel Xeon Platinum 8259CL)."]}